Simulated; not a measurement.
{"series": "Wet etching by HO₂⁻, as an oxidant, with 3 further water molecules: SiF₃ bound to a substituted Si", "what_changes": "the group that leaves", "about": "These values are gathered from the members' own records, and the series may have further members that aren't given here. A pair of members is compared in the methods that have both. The methods disagree on it if two put it in opposite orders, each by more than any stated margin, and it's otherwise too close to tell if one is within that margin. Signs are counted likewise. A percentage is null where the mean size is within the margin. Agreement between methods doesn't show that they're right.", "quantities": [{"quantity": "the free-energy barrier at 25 °C, in kJ/mol, as the largest rise from the separate reactants, their complex or an intermediate", "methods_and_checks": ["Each cluster is a free molecule, whose name gives the bond that breaks after a dash, or as atoms 1 and 2 of its SMILES, and one step's rate isn't a film's etch rate. The functionals' values are def2-TZVPD single points by PySCF 2.15.1, in SMD water unless another continuum is named, on B3LYP-D4's structures, which a learned potential proposed, and with B3LYP-D4's vibrations. Any CCSD(T) is Psi4 1.11's DLPNO, with MP2's correction to the basis limit and ωB97M-V's solvation. The separate reactants are the cluster alone, and the etchant with its waters, each at 1 mol/L but for water, which is pure. Every method's barrier is along the path whose top is the lowest found by ωB97M-V, though it may start from a minimum beside that path, and every method's highest free energy is on that same path, which needn't be the lowest by the other methods. These calculations missed their check against measurements. ωB97M-V's barriers are 13 kJ/mol (17%) off on average for molecules in water, and order 49 of 53 clearly different pairs rightly, but its differences are about as far off as the measured ones are large. Against films' etch rates it's 27 kJ/mol (30%) off for Si, Ge and their compounds, and 44 (54%) too low for metals' oxides. It orders only 24 of 35 clear pairs of films rightly, and wrongly makes nitride faster than silica in dilute HF, and Ge slower than Si in H₂O₂.", "In our oxidations by peroxides, ωB97M-V is on average 14 kJ/mol (about 12% of the barrier) above CCSD(T) at 100 highest saddles whose O–O is over 1.7 Å, by up to 49, but on average level with it at 292 shorter ones. So a barrier with a long O–O is probably too high, and its choice between two mechanisms with unlike O–O lengths is unreliable.", "The products' complex is the lowest oxidised form that was found, which may lie further steps beyond the last saddle."], "members": [{"member": "SiF₃–SiH₃", "note": "Oxidation in several steps.", "ωB97M-V": 66.2, "PBE0-D3(BJ)": 62.5, "r²SCAN-D4": 48.1, "LC-ωPBE-D3(BJ)": 70.8, "CCSD(T)": 77.2, "ωB97M-V in C-PCM": 70.3}, {"member": "SiF₃–SiH₂OH", "note": "Oxidation in several steps.", "ωB97M-V": 66.2, "PBE0-D3(BJ)": 51.9, "r²SCAN-D4": 45.8, "LC-ωPBE-D3(BJ)": 63.9, "CCSD(T)": 66.1, "ωB97M-V in C-PCM": 67.6}, {"member": "SiF₃–SiH₂F", "note": "Oxidation in several steps.", "ωB97M-V": 47.1, "PBE0-D3(BJ)": 43.7, "r²SCAN-D4": 40.2, "LC-ωPBE-D3(BJ)": 68.4, "CCSD(T)": 52.6, "ωB97M-V in C-PCM": 46.8}, {"member": "SiF₃–SiF₃", "note": "Oxidation in several steps.", "ωB97M-V": 32.4, "PBE0-D3(BJ)": 41.7, "r²SCAN-D4": 32.1, "LC-ωPBE-D3(BJ)": 50.1, "ωB97M-V in C-PCM": 41.2}, {"member": "SiF₃–SiH₂CH₃", "note": "Oxidation in several steps. Its record lists a doubt.", "ωB97M-V": 37.2, "PBE0-D3(BJ)": 37.5, "r²SCAN-D4": 31.1, "LC-ωPBE-D3(BJ)": 51.3, "CCSD(T)": 35.2, "ωB97M-V in C-PCM": 37.6}, {"member": "SiF₃–SiH₂BH₃⁻", "note": "Oxidation in several steps. Its record lists a doubt.", "ωB97M-V": 41.5, "PBE0-D3(BJ)": 43.0, "r²SCAN-D4": 37.6, "LC-ωPBE-D3(BJ)": 62.2, "CCSD(T)": 42.8, "ωB97M-V in C-PCM": 47.3}, {"member": "SiF₃–SiH₂PH₂", "note": "Oxidation in several steps.", "ωB97M-V": 36.7, "PBE0-D3(BJ)": 35.0, "r²SCAN-D4": 28.9, "LC-ωPBE-D3(BJ)": 51.2, "CCSD(T)": 34.1, "ωB97M-V in C-PCM": 39.2}], "agreement": {"margin": 4.0, "all methods": {"on_each_member's_sign": {"agree": 7, "disagree": 0}, "on_each_pair's_order": {"agree": 11, "disagree": 3, "too_close_to_tell": 7}}, "PBE0-D3(BJ) against ωB97M-V": {"on_each_member's_sign": {"agree": 7, "disagree": 0}, "on_each_pair's_order": {"agree": 14, "disagree": 2, "too_close_to_tell": 5}, "mean_difference": -1.71, "mean_absolute_difference_as_percent_of_the_mean_size": 10.4, "mean_absolute_difference_in_changes_between_members_as_percent_of_their_mean_size": 49.9}, "r²SCAN-D4 against ωB97M-V": {"on_each_member's_sign": {"agree": 7, "disagree": 0}, "on_each_pair's_order": {"agree": 16, "disagree": 0, "too_close_to_tell": 5}, "mean_difference": -9.07, "mean_absolute_difference_as_percent_of_the_mean_size": 19.4, "mean_absolute_difference_in_changes_between_members_as_percent_of_their_mean_size": 53.1}, "LC-ωPBE-D3(BJ) against ωB97M-V": {"on_each_member's_sign": {"agree": 7, "disagree": 0}, "on_each_pair's_order": {"agree": 14, "disagree": 1, "too_close_to_tell": 6}, "mean_difference": 12.9, "mean_absolute_difference_as_percent_of_the_mean_size": 29.1, "mean_absolute_difference_in_changes_between_members_as_percent_of_their_mean_size": 62.6}, "ωB97M-V in C-PCM against ωB97M-V": {"on_each_member's_sign": {"agree": 7, "disagree": 0}, "on_each_pair's_order": {"agree": 16, "disagree": 0, "too_close_to_tell": 5}, "mean_difference": 3.24, "mean_absolute_difference_as_percent_of_the_mean_size": 7.1, "mean_absolute_difference_in_changes_between_members_as_percent_of_their_mean_size": 24.0}, "CCSD(T) against ωB97M-V": {"on_each_member's_sign": {"agree": 6, "disagree": 0}, "on_each_pair's_order": {"agree": 13, "disagree": 0, "too_close_to_tell": 2}, "mean_difference": 2.18, "mean_absolute_difference_as_percent_of_the_mean_size": 7.6, "mean_absolute_difference_in_changes_between_members_as_percent_of_their_mean_size": 38.3}}}, {"quantity": "the path's highest free energy above the separate reactants at 25 °C, in kJ/mol", "methods_and_checks": ["Each cluster is a free molecule, whose name gives the bond that breaks after a dash, or as atoms 1 and 2 of its SMILES, and one step's rate isn't a film's etch rate. The functionals' values are def2-TZVPD single points by PySCF 2.15.1, in SMD water unless another continuum is named, on B3LYP-D4's structures, which a learned potential proposed, and with B3LYP-D4's vibrations. Any CCSD(T) is Psi4 1.11's DLPNO, with MP2's correction to the basis limit and ωB97M-V's solvation. The separate reactants are the cluster alone, and the etchant with its waters, each at 1 mol/L but for water, which is pure. Every method's barrier is along the path whose top is the lowest found by ωB97M-V, though it may start from a minimum beside that path, and every method's highest free energy is on that same path, which needn't be the lowest by the other methods. These calculations missed their check against measurements. ωB97M-V's barriers are 13 kJ/mol (17%) off on average for molecules in water, and order 49 of 53 clearly different pairs rightly, but its differences are about as far off as the measured ones are large. Against films' etch rates it's 27 kJ/mol (30%) off for Si, Ge and their compounds, and 44 (54%) too low for metals' oxides. It orders only 24 of 35 clear pairs of films rightly, and wrongly makes nitride faster than silica in dilute HF, and Ge slower than Si in H₂O₂.", "In our oxidations by peroxides, ωB97M-V is on average 14 kJ/mol (about 12% of the barrier) above CCSD(T) at 100 highest saddles whose O–O is over 1.7 Å, by up to 49, but on average level with it at 292 shorter ones. So a barrier with a long O–O is probably too high, and its choice between two mechanisms with unlike O–O lengths is unreliable.", "The products' complex is the lowest oxidised form that was found, which may lie further steps beyond the last saddle."], "members": [{"member": "SiF₃–SiH₃", "ωB97M-V": 43.5, "PBE0-D3(BJ)": 50.0, "r²SCAN-D4": 40.8, "LC-ωPBE-D3(BJ)": 50.6, "CCSD(T)": 55.3, "ωB97M-V in C-PCM": 45.1}, {"member": "SiF₃–SiH₂OH", "ωB97M-V": 8.6, "PBE0-D3(BJ)": -0.4, "r²SCAN-D4": -12.3, "LC-ωPBE-D3(BJ)": 11.1, "CCSD(T)": 19.4, "ωB97M-V in C-PCM": 6.6}, {"member": "SiF₃–SiH₂F", "ωB97M-V": 26.9, "PBE0-D3(BJ)": 29.6, "r²SCAN-D4": 23.5, "LC-ωPBE-D3(BJ)": 31.1, "CCSD(T)": 37.5, "ωB97M-V in C-PCM": 32.4}, {"member": "SiF₃–SiF₃", "ωB97M-V": 29.9, "PBE0-D3(BJ)": 41.7, "r²SCAN-D4": 32.1, "LC-ωPBE-D3(BJ)": 38.9, "ωB97M-V in C-PCM": 41.2}, {"member": "SiF₃–SiH₂CH₃", "ωB97M-V": 32.8, "PBE0-D3(BJ)": 37.5, "r²SCAN-D4": 31.1, "LC-ωPBE-D3(BJ)": 37.8, "CCSD(T)": 35.2, "ωB97M-V in C-PCM": 37.6}, {"member": "SiF₃–SiH₂BH₃⁻", "ωB97M-V": 41.5, "PBE0-D3(BJ)": 43.0, "r²SCAN-D4": 37.6, "LC-ωPBE-D3(BJ)": 62.2, "CCSD(T)": 42.8, "ωB97M-V in C-PCM": 47.3}, {"member": "SiF₃–SiH₂PH₂", "ωB97M-V": 31.3, "PBE0-D3(BJ)": 35.0, "r²SCAN-D4": 28.9, "LC-ωPBE-D3(BJ)": 34.5, "CCSD(T)": 34.1, "ωB97M-V in C-PCM": 38.3}], "agreement": {"margin": 4.0, "all methods": {"on_each_member's_sign": {"agree": 6, "disagree": 1}, "on_each_pair's_order": {"agree": 12, "disagree": 1, "too_close_to_tell": 8}}, "PBE0-D3(BJ) against ωB97M-V": {"on_each_member's_sign": {"agree": 6, "disagree": 0, "too_close_to_tell": 1}, "on_each_pair's_order": {"agree": 15, "disagree": 0, "too_close_to_tell": 6}, "mean_difference": 3.13, "mean_absolute_difference_as_percent_of_the_mean_size": 18.6, "mean_absolute_difference_in_changes_between_members_as_percent_of_their_mean_size": 54.4}, "r²SCAN-D4 against ωB97M-V": {"on_each_member's_sign": {"agree": 6, "disagree": 1}, "on_each_pair's_order": {"agree": 16, "disagree": 0, "too_close_to_tell": 5}, "mean_difference": -4.69, "mean_absolute_difference_as_percent_of_the_mean_size": 17.3, "mean_absolute_difference_in_changes_between_members_as_percent_of_their_mean_size": 54.6}, "LC-ωPBE-D3(BJ) against ωB97M-V": {"on_each_member's_sign": {"agree": 7, "disagree": 0}, "on_each_pair's_order": {"agree": 15, "disagree": 0, "too_close_to_tell": 6}, "mean_difference": 7.39, "mean_absolute_difference_as_percent_of_the_mean_size": 24.1, "mean_absolute_difference_in_changes_between_members_as_percent_of_their_mean_size": 50.5}, "ωB97M-V in C-PCM against ωB97M-V": {"on_each_member's_sign": {"agree": 7, "disagree": 0}, "on_each_pair's_order": {"agree": 15, "disagree": 0, "too_close_to_tell": 6}, "mean_difference": 4.86, "mean_absolute_difference_as_percent_of_the_mean_size": 17.7, "mean_absolute_difference_in_changes_between_members_as_percent_of_their_mean_size": 37.8}, "CCSD(T) against ωB97M-V": {"on_each_member's_sign": {"agree": 6, "disagree": 0}, "on_each_pair's_order": {"agree": 11, "disagree": 0, "too_close_to_tell": 4}, "mean_difference": 6.62, "mean_absolute_difference_as_percent_of_the_mean_size": 21.5, "mean_absolute_difference_in_changes_between_members_as_percent_of_their_mean_size": 38.9}}}]}